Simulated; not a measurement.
{"series": "Wet etching by HF₂⁻, with 2 further water molecules: Si–OSiH₃, with OH or CH₃ on the centre", "what_changes": "the number of CH₃ groups on the centre", "about": "These values are gathered from the members' own records, and the series may have further members that aren't given here. A pair of members is compared in the methods that have both. The methods disagree on it if two put it in opposite orders, each by more than any stated margin, and it's otherwise too close to tell if one is within that margin. Signs are counted likewise. A percentage is null where the mean size is within the margin. Agreement between methods doesn't show that they're right.", "quantities": [{"quantity": "the free-energy barrier at 25 °C, in kJ/mol, as the largest rise from the separate reactants, their complex or an intermediate", "methods_and_checks": ["Each cluster is a free molecule, whose name gives the bond that breaks after a dash, or as atoms 1 and 2 of its SMILES, and one step's rate isn't a film's etch rate. The functionals' values are def2-TZVPD single points by PySCF 2.15.1, in SMD water unless another continuum is named, on B3LYP-D4's structures, which a learned potential proposed, and with B3LYP-D4's vibrations. Any CCSD(T) is Psi4 1.11's DLPNO, with MP2's correction to the basis limit and ωB97M-V's solvation. The separate reactants are the cluster alone, and the etchant with its waters, each at 1 mol/L but for water, which is pure. Every method's barrier is along the path whose top is the lowest found by ωB97M-V, though it may start from a minimum beside that path, and every method's highest free energy is on that same path, which needn't be the lowest by the other methods. These calculations missed their check against measurements. ωB97M-V's barriers are 13 kJ/mol (17%) off on average for molecules in water, and order 49 of 53 clearly different pairs rightly, but its differences are about as far off as the measured ones are large. Against films' etch rates it's 27 kJ/mol (30%) off for Si, Ge and their compounds, and 44 (54%) too low for metals' oxides. It orders only 24 of 35 clear pairs of films rightly, and wrongly makes nitride faster than silica in dilute HF, and Ge slower than Si in H₂O₂."], "members": [{"member": "Si(OH)₃–OSiH₃", "note": "Associative.", "ωB97M-V": 50.0, "PBE0-D3(BJ)": 55.2, "r²SCAN-D4": 46.8, "LC-ωPBE-D3(BJ)": 59.8, "CCSD(T)": 55.7, "ωB97M-V in C-PCM": 47.9}, {"member": "Si(CH₃)(OH)₂–OSiH₃", "note": "Associative.", "ωB97M-V": 64.2, "PBE0-D3(BJ)": 68.8, "r²SCAN-D4": 58.9, "LC-ωPBE-D3(BJ)": 72.6, "CCSD(T)": 70.6, "ωB97M-V in C-PCM": 65.5}], "agreement": {"margin": 4.0, "all methods": {"on_each_member's_sign": {"agree": 2, "disagree": 0}, "on_each_pair's_order": {"agree": 1, "disagree": 0}}, "PBE0-D3(BJ) against ωB97M-V": {"on_each_member's_sign": {"agree": 2, "disagree": 0}, "on_each_pair's_order": {"agree": 1, "disagree": 0}, "mean_difference": 4.9, "mean_absolute_difference_as_percent_of_the_mean_size": 8.6, "mean_absolute_difference_in_changes_between_members_as_percent_of_their_mean_size": 4.2}, "r²SCAN-D4 against ωB97M-V": {"on_each_member's_sign": {"agree": 2, "disagree": 0}, "on_each_pair's_order": {"agree": 1, "disagree": 0}, "mean_difference": -4.25, "mean_absolute_difference_as_percent_of_the_mean_size": 7.4, "mean_absolute_difference_in_changes_between_members_as_percent_of_their_mean_size": 14.8}, "LC-ωPBE-D3(BJ) against ωB97M-V": {"on_each_member's_sign": {"agree": 2, "disagree": 0}, "on_each_pair's_order": {"agree": 1, "disagree": 0}, "mean_difference": 9.1, "mean_absolute_difference_as_percent_of_the_mean_size": 15.9, "mean_absolute_difference_in_changes_between_members_as_percent_of_their_mean_size": 9.9}, "CCSD(T) against ωB97M-V": {"on_each_member's_sign": {"agree": 2, "disagree": 0}, "on_each_pair's_order": {"agree": 1, "disagree": 0}, "mean_difference": 6.05, "mean_absolute_difference_as_percent_of_the_mean_size": 10.6, "mean_absolute_difference_in_changes_between_members_as_percent_of_their_mean_size": 4.9}, "ωB97M-V in C-PCM against ωB97M-V": {"on_each_member's_sign": {"agree": 2, "disagree": 0}, "on_each_pair's_order": {"agree": 1, "disagree": 0}, "mean_difference": -0.4, "mean_absolute_difference_as_percent_of_the_mean_size": 3.0, "mean_absolute_difference_in_changes_between_members_as_percent_of_their_mean_size": 23.9}}}, {"quantity": "the path's highest free energy above the separate reactants at 25 °C, in kJ/mol", "methods_and_checks": ["Each cluster is a free molecule, whose name gives the bond that breaks after a dash, or as atoms 1 and 2 of its SMILES, and one step's rate isn't a film's etch rate. The functionals' values are def2-TZVPD single points by PySCF 2.15.1, in SMD water unless another continuum is named, on B3LYP-D4's structures, which a learned potential proposed, and with B3LYP-D4's vibrations. Any CCSD(T) is Psi4 1.11's DLPNO, with MP2's correction to the basis limit and ωB97M-V's solvation. The separate reactants are the cluster alone, and the etchant with its waters, each at 1 mol/L but for water, which is pure. Every method's barrier is along the path whose top is the lowest found by ωB97M-V, though it may start from a minimum beside that path, and every method's highest free energy is on that same path, which needn't be the lowest by the other methods. These calculations missed their check against measurements. ωB97M-V's barriers are 13 kJ/mol (17%) off on average for molecules in water, and order 49 of 53 clearly different pairs rightly, but its differences are about as far off as the measured ones are large. Against films' etch rates it's 27 kJ/mol (30%) off for Si, Ge and their compounds, and 44 (54%) too low for metals' oxides. It orders only 24 of 35 clear pairs of films rightly, and wrongly makes nitride faster than silica in dilute HF, and Ge slower than Si in H₂O₂."], "members": [{"member": "Si(OH)₃–OSiH₃", "ωB97M-V": 50.0, "PBE0-D3(BJ)": 55.2, "r²SCAN-D4": 46.8, "LC-ωPBE-D3(BJ)": 59.8, "CCSD(T)": 55.7, "ωB97M-V in C-PCM": 47.9}, {"member": "Si(CH₃)(OH)₂–OSiH₃", "ωB97M-V": 64.2, "PBE0-D3(BJ)": 68.8, "r²SCAN-D4": 58.9, "LC-ωPBE-D3(BJ)": 72.6, "CCSD(T)": 70.6, "ωB97M-V in C-PCM": 65.5}], "agreement": {"margin": 4.0, "all methods": {"on_each_member's_sign": {"agree": 2, "disagree": 0}, "on_each_pair's_order": {"agree": 1, "disagree": 0}}, "PBE0-D3(BJ) against ωB97M-V": {"on_each_member's_sign": {"agree": 2, "disagree": 0}, "on_each_pair's_order": {"agree": 1, "disagree": 0}, "mean_difference": 4.9, "mean_absolute_difference_as_percent_of_the_mean_size": 8.6, "mean_absolute_difference_in_changes_between_members_as_percent_of_their_mean_size": 4.2}, "r²SCAN-D4 against ωB97M-V": {"on_each_member's_sign": {"agree": 2, "disagree": 0}, "on_each_pair's_order": {"agree": 1, "disagree": 0}, "mean_difference": -4.25, "mean_absolute_difference_as_percent_of_the_mean_size": 7.4, "mean_absolute_difference_in_changes_between_members_as_percent_of_their_mean_size": 14.8}, "LC-ωPBE-D3(BJ) against ωB97M-V": {"on_each_member's_sign": {"agree": 2, "disagree": 0}, "on_each_pair's_order": {"agree": 1, "disagree": 0}, "mean_difference": 9.1, "mean_absolute_difference_as_percent_of_the_mean_size": 15.9, "mean_absolute_difference_in_changes_between_members_as_percent_of_their_mean_size": 9.9}, "CCSD(T) against ωB97M-V": {"on_each_member's_sign": {"agree": 2, "disagree": 0}, "on_each_pair's_order": {"agree": 1, "disagree": 0}, "mean_difference": 6.05, "mean_absolute_difference_as_percent_of_the_mean_size": 10.6, "mean_absolute_difference_in_changes_between_members_as_percent_of_their_mean_size": 4.9}, "ωB97M-V in C-PCM against ωB97M-V": {"on_each_member's_sign": {"agree": 2, "disagree": 0}, "on_each_pair's_order": {"agree": 1, "disagree": 0}, "mean_difference": -0.4, "mean_absolute_difference_as_percent_of_the_mean_size": 3.0, "mean_absolute_difference_in_changes_between_members_as_percent_of_their_mean_size": 23.9}}}]}